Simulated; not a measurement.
{"reaction": "MoOCl3 + SiCl2 → MoO(SiCl3)Cl2", "what": "Insertion in the gas: SiCl2 inserts into the Mo–Cl bond.", "about": "One reaction of two uncharged molecules in the gas. The first is a precursor for atomic layer or chemical vapour deposition, a fragment of one or the product of its earlier exchanges, and the other a co-reactant, etchant, by-product or radical that it may meet. Such reactions run where doses overlap, and are only analogues of those on a surface. The reaction was listed by rule, so the same pair may react faster in another way, and its molecules may never have been made. Each is taken as a monomer, though some, such as BH3 and many of Al's, dimerise. Formulas show which atoms are joined, and no multiple bonds.", "method": {"program": "PySCF 2.15.1, in Gaussian basis sets with density fitting. Elements beyond Kr have scalar-relativistic core potentials, and lighter ones no relativity.", "search": "The learned potential OrbMol-v2 searched each molecule's shapes, conformers and spins. It sought the path from random guesses with the bonds half made, and by drawing the free molecules together, and followed each saddle down on both sides. Isomers of one complex are taken to interconvert freely.", "structures": "The lowest few forms of each molecule and the lowest path's saddles were relaxed in ωB97X-D3(BJ), in def2-TZVP with def2-SVP on C and H. So were that path's intermediates, and the reactants' complex and the deepest one where the potential binds them by over 34 kJ/mol, in one whole spin. That functional also gave the harmonic vibrations (by finite differences), the dipoles, the Mayer bond orders and the Hirshfeld charges, whose free atoms are spherical, spin-restricted Hartree–Fock ones.", "energies": "Single points on those structures in def2-TZVPD, with no counterpoise correction. ωB97M-V is the main method, and each molecule has the spin that is lowest in it. Open shells are unrestricted, and so is a singlet saddle, pair's complex or molecule with a partly filled d shell, where ωB97X-D3(BJ) finds that lower. Those states were tested for stability only in that functional, from which the others start. The d⁰ molecules of Cr, Ru and Os were tested too, unless a doubt says otherwise, but are taken as open shells only where all four functionals prefer that by 8 kJ/mol or more, since exact exchange favours it. Other singlet molecules are restricted and untested. r²SCAN has no exact exchange, and usually puts barriers too low. Spin–orbit coupling is left out, but for the levels of free O, OH and halogen atoms, which are from separate first-order PBE0 runs in our DFT code.", "CCSD(T)": "On restricted Hartree–Fock orbitals with a frozen core, in def2-TZVPP, plus MP2's change on going to def2-QZVPP. It isn't extrapolated to a complete basis. Transition metals' outer s and p shells, and the d shells of Ga to Br and In to I, are correlated in these valence bases with no counterpoise correction, which overbinds their saddles and complexes (by up to 26 kJ/mol, or 39%, in a few tests in MP2).", "thermal_terms": "Ideal gases at 1 bar, of rigid rotors with unscaled harmonic vibrations, each in one conformer. The entropy of modes under about 100 cm⁻¹ is damped by Grimme's formula. All the methods share these terms.", "rates": "Transition-state theory from the free reactants over each saddle, with Eckart's tunnelling. That is in series with their meeting, as hard spheres 5 Å across, and with the products' parting, by detailed balance with such a meeting (or for a single product, with its falling apart at kT/h). They're forward rates, in the limit of high pressure, with any complex in a steady state. An error of 10 kJ/mol changes one eightfold at 300 °C. The shared entropies' error can be tenfold too, and isn't in the spread."}, "known_errors": ["Against measurements on small molecules, ωB97M-V missed three of our five marks. Its reaction enthalpies are off by 7 kJ/mol on average (8%) in 27 cases with no transition metal, which passed, and by 20 (24%) in 14 with one, which missed. Its 16 rates of abstraction are off threefold on average, which passed. Its 12 other rates are off twentyfold, and their changes between like cases by 106%, which missed. The worst are its only two of transition metals: Ti(NMe2)4 with NH3 is ten million times too slow, for no known reason, and Fe(CO)4 with H2, which changes spin, 20,000 times too fast. Its 20 activation energies are off by 7 kJ/mol (42%), which missed. In that order CCSD(T), which lacks that Ti case, is off by 6%, 16%, elevenfold, eightfold and 21%. Four more cases have no calculated rate. Nearly all the rates are of silanes and germanes, and none is of Mo, W, Ru, Rh or Ir, nor of an exchange between centres, a silylation, an addition to an oxo or a transfer of O.", "In 47 random cases with a rate, most of them small, a separate search from other random starts gave one over ten times higher in 1 (2%), by 300,000 times, and over ten times lower in 2.", "DFT refines only the potential's lowest saddle for a stage, unless that fails. "], "molecules": {"MoOCl3": {"spin": "doublet", "reacting_bonds": ["Mo–Cl 2.24 Å, order 1.09"], "charges_e": ["Mo +0.76"], "dipole_D": 0.93, "symmetry_number": 1}, "SiCl2": {"spin": "singlet", "dipole_D": 0.89, "symmetry_number": 2}, "MoO(SiCl3)Cl2": {"spin": "doublet", "reacting_bonds": ["Mo–Si 2.47 Å, order 0.96", "Si–Cl 2.03 Å, order 1.22"], "charges_e": ["Mo +0.63", "Si +0.20"], "dipole_D": 1.23, "symmetry_number": 1}}, "the_parted_bond_in_the_product": "Mo–Cl 3.70 Å, order 0.04", "reaction_enthalpy_at_298_K_kJ_mol": {"ωB97M-V": -169.5, "PW6B95-D3(BJ)": -170.4, "PBE0-D3(BJ)": -185.1, "r²SCAN-D4": -178.2, "CCSD(T)": -176.7, "range": "15.6 kJ/mol, 9% of their mean size", "signs": "agree"}, "of_which_zero_point_kJ_mol": 6.6, "reaction_entropy_at_298_K_J_mol_K": -182.6, "ωB97M-V_reaction_free_energy_at_1_bar_kJ_mol": {"100 °C": -100.5, "200 °C": -81.1, "300 °C": -61.7, "400 °C": -42.3}, "paths": [{"whole_spin": "doublet", "tries": 192, "path": "The lowest found. A lower one may exist.", "stages": [{"no_barrier": "On the potential the free reactants can fall together into an intermediate with both the old and the new bonds with no barrier. ωB97X-D3(BJ) single points at 23 places on that approach, from -10 to -175 kJ/mol over those molecules in their lowest spins, show none over 4 kJ/mol, though one between two of them wouldn't show, and that functional and basis tend to bind more than ωB97M-V does."}, {"saddle_between": "an intermediate with both the old and the new bonds and the product, by descents in DFT", "imaginary_mode_cm-1": "111i", "enthalpy_over_the_free_reactants_at_298_K_kJ_mol": {"ωB97M-V": -123.7, "PW6B95-D3(BJ)": -129.1, "PBE0-D3(BJ)": -140.9, "r²SCAN-D4": -135.7, "CCSD(T)": -129.4, "range": "17.2 kJ/mol, 13% of their mean size", "signs": "agree"}, "of_which_zero_point_kJ_mol": 5.7, "entropy_at_298_K_J_mol_K": -190.1, "parting": ["Mo–Cl 2.80 Å, order 0.34"], "forming": ["Mo–Si 2.45 Å, order 0.94", "Si–Cl 2.10 Å, order 0.98"], "charge_on_the_first_reactants_atoms_e": -0.1, "spin_on_them": 0.98, "structure_Å": "Mo 0.00 0.00 0.00; Cl -0.28 2.28 1.60; Cl 1.33 -1.81 -0.20; Cl -1.83 -0.82 1.09; O -0.04 0.72 -1.47; Cl 2.49 0.88 2.88; Si 1.60 1.45 1.15; Cl 2.75 2.80 0.20"}], "lowest_complexes_found": [{"what": "an intermediate with both the old and the new bonds", "enthalpy_over_the_free_reactants_at_298_K_kJ_mol": {"ωB97M-V": -122.6, "PW6B95-D3(BJ)": -128.5, "PBE0-D3(BJ)": -140.0, "r²SCAN-D4": -134.2, "range": "17.4 kJ/mol, 13% of their mean size", "signs": "agree"}, "entropy_at_298_K_J_mol_K": -180.3, "parting": ["Mo–Cl 2.57 Å, order 0.48"], "forming": ["Mo–Si 2.45 Å, order 0.91", "Si–Cl 2.15 Å, order 0.87"], "charge_on_the_first_reactants_atoms_e": -0.12, "spin_on_them": 0.97}, {"what": "the reactants' complex", "enthalpy_over_the_free_reactants_at_298_K_kJ_mol": {"ωB97M-V": -73.6, "PW6B95-D3(BJ)": -76.0, "PBE0-D3(BJ)": -79.6, "r²SCAN-D4": -71.6, "range": "8.0 kJ/mol, 11% of their mean size", "signs": "agree"}, "entropy_at_298_K_J_mol_K": -189.9, "parting": ["Mo–Cl 2.44 Å, order 0.62"], "forming": ["Mo–Si 3.50 Å, order 0.03", "Si–Cl 2.33 Å, order 0.65"], "other_bonds_between_the_two": ["Mo–Cl 2.44 Å, order 0.62"], "charge_on_the_first_reactants_atoms_e": -0.01, "spin_on_them": 0.96}]}], "rates": {"°C": [100, 200, 300, 400], "log10_rate_constant_cm3_per_molecule_and_s": {"ωB97M-V": [-9.6, -9.5, -9.5, -9.4], "PW6B95-D3(BJ)": [-9.6, -9.5, -9.5, -9.4], "PBE0-D3(BJ)": [-9.6, -9.5, -9.5, -9.4], "r²SCAN-D4": [-9.6, -9.5, -9.5, -9.4], "CCSD(T)": [-9.6, -9.5, -9.5, -9.4], "range": [0.0, 0.0, 0.0, 0.0]}, "ωB97M-V_log10_chance_per_collision": [0.0, 0.0, 0.0, 0.0], "ωB97M-V_limited_at_300_°C_by": "the reactants' meeting, so this is only a ceiling, and the need to line up can make the real rate far lower", "ωB97M-V_tunnelling_factor_at_the_highest_saddle": [1.0, 1.0, 1.0, 1.0]}, "doubts": ["A single product has to lose its energy in collisions, so at a reactor's low pressure the rate can be far lower, or the product may fall apart in another way.", "Some of these results are doubtful; see the notes after them."], "notes_on_the_results": {"doubts": ["Its highest saddle lies below the free reactants in electronic energy, where transition-state theory overstates the rate."]}, "run_times": ["search over shapes, conformers and spins, with the learned potential OrbMol-v2, 3 runs (3 to 8 atoms): 10 to 19 s each on 4 vCPUs (AMD EPYC).", "ωB97X-D3(BJ) relaxations and vibrations, and single points in four functionals, in PySCF, 2 runs (5 to 8 atoms): 859 to 4,095 s each on 16 vCPUs (AMD EPYC, Intel Xeon).", "ωB97X-D3(BJ) relaxations and vibrations, and single points in four functionals, in PySCF (3 atoms): 74 s on 4 vCPUs (AMD EPYC).", "search for a reaction's path, with the learned potential OrbMol-v2, 2 runs (8 atoms): 105 to 164 s each on 16 vCPUs (AMD EPYC, Intel Xeon).", "ωB97X-D3(BJ) single points along a path, in PySCF (8 atoms): 1,824 s on 16 vCPUs (Intel Xeon).", "ωB97X-D3(BJ) saddle search and vibrations, and single points in four functionals, in PySCF (8 atoms): 2,644 s on 16 vCPUs (AMD EPYC).", "ωB97X-D3(BJ) relaxation of a complex, its vibrations, and single points in four functionals, in PySCF, 2 runs (8 atoms): 1,279 to 1,574 s each on 16 vCPUs (AMD EPYC).", "CCSD(T) in a triple-zeta basis, and MP2 in that and a quadruple-zeta one, in PySCF, 2 runs (8 atoms): 7,648 to 8,628 s each on 32 vCPUs (AMD EPYC, Intel Xeon).", "CCSD(T) in a triple-zeta basis, and MP2 in that and a quadruple-zeta one, in PySCF (5 atoms): 1,049 s on 16 vCPUs (AMD EPYC).", "CCSD(T) in a triple-zeta basis, and MP2 in that and a quadruple-zeta one, in PySCF (3 atoms): 32 s on 4 vCPUs (AMD EPYC)."]}